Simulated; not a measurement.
{"subject": "Diffusion of the Si interstitial along the (112)[1-10] symmetric tilt boundary of WSi2 (C11b)", "series": ["Interstitials diffusing along the (112)[1-10] symmetric tilt boundary of WSi2 (C11b), in which the moving element changes", "Diffusion of the Si interstitial along grain boundaries of WSi2 (C11b), in which the boundary changes"], "method": "Plane-wave PAW r²SCAN, at a cutoff of 330 eV, with no spin–orbit coupling, zero-point energy, tunnelling or entropy. The periodic cell has 168 sites and one defect, 9.1 Å from its images. Its size is fixed, as are the atoms at its second boundary, 14.1 Å away. The perfect crystal's cell has 81 sites, and meshes that are about as dense. The perfect crystal's lowest form was also relaxed in r²SCAN in a cell of 432 sites. That changes its lowest energy by -0.65 eV in r²SCAN, -0.46 eV in PBEsol and -0.41 eV in RPBE, and the segregation energies count from there. The perfect crystal's barriers are still the smaller cell's. A learned potential proposed the defect's forms and the hops between them, some of several atoms at once, within about 4.5 Å of the boundary. An optimiser of ours then relaxed on r²SCAN's forces the forms that might be lowest, and the forms and saddles of the lowest routes, aiming at 0.03 eV/Å, on 5 k-points and with a Gaussian smearing of 0.25 eV. Those runs had no spin. Hops in which atoms pass from site to site in a ring round the cell, or that take an antisite about half its width from the rest of the defect, were left out. Each relaxed hop was traced from end to end, in steps that move no atom by more than about 1 Å, so a short one may have no points but its ends and its top. No frequencies were calculated. Each energy is a single point on 24 k-points, with a search for lower electronic states, extrapolated from a smearing of 0.15 eV. There the program solves a few k-points and interpolates to the rest, and the search's trials take a coarser mesh. The other methods are such single points on r²SCAN's deciding structures, on 24 k-points, scaled to their own volume of WSi2: PBEsol (330 eV, lengths × 0.9988) and RPBE (330 eV, lengths × 1.011). Lengths, charges and moments are r²SCAN's. A route is a chain of hops that carries the defect on without end, at least partly along the named direction, and its migration barrier is its highest point over that defect's lowest form. Forms with Si on the other element's site, beside an extra atom of that, were sought too, and a barrier counts from one if it's lowest. Hops to them weren't sought systematically, though any that turned up count, and that atom wasn't followed away. The clean boundary has the crystal's composition, and a strongly bound defect may mean that a real one doesn't. Each migration barrier counts from the lowest state in its own cell, so where the boundary binds the mover it can have a higher one than the crystal and still carry more.", "known_errors": "In random cases without a gap, a second search, twice as hard and on another potential, changed the easiest direction's value by 0.03 eV on average (2% of the mean value), and by over 0.1 eV in 4 of 32, and the other direction's by 0.02 eV on average (1% of the mean value), and by over 0.1 eV in 3 of 32. In tests, mostly of metals' grain boundaries, a new search in a cell of about twice the area changed the easiest direction's value by 0.15 eV on average (8% of the mean value), and by over 0.1 eV in 7 of 12, and the other direction's by 0.13 eV on average (6% of the mean value), and by over 0.1 eV in 3 of 11. One ordered boundary or interface at 0 K isn't a real one, which is more disordered and has many routes. In MoSi2 and WSi2 a defect's energy can converge slowly with the cell's size. So a weak binding's sign may differ at a lower coverage. ", "lab_check": "Too few measurements could be compared to pass or fail our migration barriers in conducting compounds. The mean error of r²SCAN was 1.56 eV for 3 loosely measured activation energies of guests in films of TiN (205% of their size, with all of ours too high). Such measurements disagree widely, and a film may have open gaps between its grains.", "clean_boundary": {"method": "r²SCAN", "crystal": "C11b", "disorientation_deg": 60.27, "energy_J_m2": 1.663, "excess_volume_A": 0.39, "work_of_separation_J_m2": 3.43, "roomiest_hole_radius_A": 2.3, "roomiest_hole_radius_in_the_bulk_A": 1.74, "repeat_in_coincidence_cells": 1, "found_by": "A search of 8,055 trials on interatomic potentials, ranked by the learned PET-MAD, varied the grains' slide, the boundary's number of atoms and its repeat, at the crystal's composition. r²SCAN relaxed the lowest candidates, and this is the lowest of those that ended soundly, or the simplest that ties with it. Another form lies within 3% of its energy."}, "in_the_perfect_crystal": [{"defect": "the Si interstitial", "searched": {"PET-MAD": {"starts": 91, "forms": 2, "paths": 101}, "r²SCAN": {"forms": 1, "paths": 1, "further_tops_looked_at": 4}}, "forms": [{"form": "A", "atoms_between_sites": ["Si"], "Si_atom_farthest_off_a_site": {"neighbours_A": {"Si": [2.17, 2.17, 2.17, 2.17], "W": [2.53, 2.53, 2.53, 2.53]}, "next_atom_beyond_those_A": 3.62, "Voronoi_volume_A3": 10.6, "from_the_nearest_Si_site_A": 1.74}, "host_atoms_well_off_their_sites": 1, "over_the_lowest_form_eV": {"r²SCAN": 0.0}}], "main_hops": [{"hop": 1, "between_forms": ["A", "A"], "atoms_that_move_A": [["Si", 1.36], ["Si", 1.36]], "Si_at_the_top": {"neighbours_A": {"Si": [2.22, 2.23, 2.23, 2.34], "W": [2.41, 2.41, 2.52]}, "next_atom_beyond_those_A": 3.05, "Voronoi_volume_A3": 11.7}, "top_over_its_two_ends_eV": {"r²SCAN": [0.44, 0.44]}, "top_over_the_lowest_form_eV": {"r²SCAN": 0.44}}], "lowest_route_in_any_direction": {"hops_in_a_repeat": 1, "repeat_A": 3.21, "highest_hop": 1, "migration_barrier_eV": {"r²SCAN": 0.44, "PBEsol": 0.43, "RPBE": 0.4}}}], "at_the_boundary": [{"defect": "the Si interstitial", "searched": {"PET-MAD": {"starts": 177, "forms": 9, "paths": 395}, "r²SCAN": {"forms": 5, "paths": 7, "further_tops_looked_at": 12}}, "forms": [{"form": "A", "atoms_between_sites": ["Si"], "Si_atom_farthest_off_a_site": {"height_A": 0.0, "neighbours_A": {"W": [2.31, 2.31, 2.6, 2.61], "Si": [2.47, 2.47, 2.63, 2.63, 2.89, 2.89, 2.9, 2.9]}, "next_atom_beyond_those_A": 3.83, "Voronoi_volume_A3": 12.5, "from_the_nearest_Si_site_A": 2.46}, "host_atoms_well_off_their_sites": 1, "over_the_lowest_form_eV": {"r²SCAN": 0.0}}, {"form": "B", "atoms_between_sites": ["Si", "Si", "Si"], "Si_atom_farthest_off_a_site": {"height_A": 0.0, "neighbours_A": {"W": [2.32, 2.32, 2.55, 2.58], "Si": [2.45, 2.45, 2.63, 2.63, 2.94, 2.94, 2.96, 2.96]}, "next_atom_beyond_those_A": 3.82, "Voronoi_volume_A3": 12.5, "from_the_nearest_Si_site_A": 2.45}, "host_atoms_well_off_their_sites": 3, "over_the_lowest_form_eV": {"r²SCAN": 0.15}}, {"form": "C", "atoms_between_sites": ["Si", "Si", "Si"], "Si_atom_farthest_off_a_site": {"height_A": 0.0, "neighbours_A": {"W": [2.31, 2.31, 2.49, 2.49], "Si": [2.37, 2.37, 2.74, 2.74, 2.86, 2.86, 2.86, 2.86]}, "next_atom_beyond_those_A": 3.85, "Voronoi_volume_A3": 11.9, "from_the_nearest_Si_site_A": 2.36}, "host_atoms_well_off_their_sites": 3, "over_the_lowest_form_eV": {"r²SCAN": 0.52}}, {"form": "D", "atoms_between_sites": ["Si", "Si", "Si"], "Si_atom_farthest_off_a_site": {"height_A": 0.1, "neighbours_A": {"Si": [2.26, 2.6], "W": [2.36, 2.48, 2.52, 2.61]}, "next_atom_beyond_those_A": 3.17, "Voronoi_volume_A3": 15.2, "from_the_nearest_Si_site_A": 1.78}, "host_atoms_well_off_their_sites": 3, "over_the_lowest_form_eV": {"r²SCAN": 0.68}}, {"form": "E", "atoms_between_sites": ["Si", "Si"], "Si_atom_farthest_off_a_site": {"height_A": 0.04, "neighbours_A": {"W": [2.3, 2.34, 2.58, 2.58], "Si": [2.37, 2.51, 2.55, 2.88, 2.88, 2.93, 2.94]}, "next_atom_beyond_those_A": 3.72, "Voronoi_volume_A3": 13.0, "from_the_nearest_Si_site_A": 2.49}, "host_atoms_well_off_their_sites": 2, "over_the_lowest_form_eV": {"r²SCAN": 1.03}}], "main_hops": [{"hop": 1, "between_forms": ["D", "A"], "atoms_that_move_A": [["Si", 1.54], ["Si", 0.87], ["Si", 0.82]], "Si_at_the_top": {"height_A": 0.49, "neighbours_A": {"Si": [2.25, 2.31, 2.51, 2.65], "W": [2.44, 2.62]}, "next_atom_beyond_those_A": 2.93, "Voronoi_volume_A3": 15.1, "Bader_charge_e": -0.34}, "top_over_its_two_ends_eV": {"r²SCAN": [0.15, 0.83]}, "top_over_the_lowest_form_eV": {"r²SCAN": 0.83}}, {"hop": 2, "between_forms": ["D", "A"], "atoms_that_move_A": [["Si", 1.77], ["Si", 1.27], ["Si", 0.83]], "Si_at_the_top": {"height_A": 0.51, "neighbours_A": {"Si": [2.22, 2.38], "W": [2.37, 2.48, 2.59]}, "next_atom_beyond_those_A": 3.05, "Voronoi_volume_A3": 15.5}, "top_over_its_two_ends_eV": {"r²SCAN": [0.42, 1.11]}, "top_over_the_lowest_form_eV": {"r²SCAN": 1.11}}, {"hop": 3, "between_forms": ["A", "A"], "atoms_that_move_A": [["Si", 2.79], ["Si", 2.79]], "Si_at_the_top": {"height_A": 0.16, "neighbours_A": {"Si": [2.29, 2.38, 2.41, 2.55], "W": [2.44, 2.48, 2.62, 2.87]}, "next_atom_beyond_those_A": 3.27, "Voronoi_volume_A3": 14.5}, "top_over_its_two_ends_eV": {"r²SCAN": [1.46, 1.46]}, "top_over_the_lowest_form_eV": {"r²SCAN": 1.46}}], "lowest_route_along_[1-10]": {"hops_in_a_repeat": 1, "repeat_A": {"[1-10]": 4.54, "[11-1]": 0.0}, "highest_hop": 3, "migration_barrier_eV": {"r²SCAN": 1.46, "PBEsol": 1.67, "RPBE": 1.49}}, "lowest_route_along_[11-1]": {"hops_in_a_repeat": 2, "repeat_A": {"[1-10]": 0.0, "[11-1]": 4.51}, "highest_hop": 2, "migration_barrier_eV": {"r²SCAN": 1.11, "PBEsol": 1.2, "RPBE": 1.08}}}], "result": {"in the perfect crystal": {"migration_barrier_eV": {"r²SCAN": 0.44, "PBEsol": 0.43, "RPBE": 0.4}}, "along [1-10]": {"migration_barrier_eV": {"r²SCAN": 1.46, "PBEsol": 1.67, "RPBE": 1.49}}, "along [11-1]": {"migration_barrier_eV": {"r²SCAN": 1.11, "PBEsol": 1.2, "RPBE": 1.08}}, "segregation_energy_eV_negative_if_bound": {"r²SCAN": -4.26, "PBEsol": -4.51, "RPBE": -4.18}, "easiest_top_over_the_lowest_state_in_the_perfect_crystal_eV": {"r²SCAN": -3.16, "PBEsol": -3.32, "RPBE": -3.1}, "easiest_direction_less_the_perfect_crystal_eV": {"r²SCAN": 0.66, "PBEsol": 0.77, "RPBE": 0.68}, "agreement": "The methods agree on the sign. In r²SCAN, PBEsol and RPBE the migration barrier is higher along the boundary. They span 0.11 eV, or 14% of the largest.", "with_the_segregation_energy_counted": {"about": "That difference plus the segregation energy is the change in the activation energy of the flux that this defect carries, while it's dilute and in equilibrium with the perfect crystal. A strongly bound one soon fills its sites, and then gains less. Another defect may carry more.", "easiest_direction_less_the_perfect_crystal_eV": {"r²SCAN": -3.6, "PBEsol": -3.75, "RPBE": -3.5}, "agreement": "The methods agree on the sign. In r²SCAN, PBEsol and RPBE that flux has a lower activation energy along the boundary. They span 0.25 eV, or 7% of the largest."}, "log10_rates": {"about": "The common logarithm of (kT/h) exp(−E/kT), per second, with that migration barrier as E. The prefactor is assumed, and entropies and correlation are left out, so it may be off by a few powers of ten. It's for a defect that is already there.", "at_100_C": {"easiest direction": {"r²SCAN": -2.1, "PBEsol": -3.3, "RPBE": -1.7, "spread": 1.6}, "perfect crystal": {"r²SCAN": 6.9, "PBEsol": 7.1, "RPBE": 7.5, "spread": 0.6}}, "at_400_C": {"easiest direction": {"r²SCAN": 4.8, "PBEsol": 4.2, "RPBE": 5.1, "spread": 0.9}, "perfect crystal": {"r²SCAN": 9.9, "PBEsol": 9.9, "RPBE": 10.2, "spread": 0.3}}}}, "structures": {"of": "the Si interstitial, at the boundary, relaxed in r²SCAN", "cell_A": [[9.0838, 0.0, 0.0], [4.5419, 9.0292, 0.0], [0.0, 0.0, 28.2656]], "boundary_at_z_A": 14.13, "symbols": "W W W W Si Si Si Si Si Si Si Si Si Si Si Si Si Si Si Si W W W W W W W W W W W W W W W W W W W W W W W W W W W W W W W W W W W W W W W W W W W W W W W W W W W W Si Si Si Si Si Si Si Si Si Si Si Si Si Si Si Si Si Si Si Si Si Si Si Si Si Si Si Si Si Si Si Si Si Si Si Si Si Si Si Si Si Si Si Si Si Si Si Si Si Si Si Si Si Si Si Si Si Si Si Si Si Si Si Si Si Si Si Si Si Si Si Si Si Si Si Si Si Si Si Si Si Si Si Si Si Si Si Si Si Si Si Si Si Si Si Si Si", "lowest_form_A": [[1.14, 0.5, 0.0], [5.68, 0.5, 0.0], [5.68, 5.01, 0.0], [10.22, 5.01, 0.0], [3.41, 3.99, 1.12], [1.14, 2.72, 1.34], [1.14, 2.72, 26.92], [3.41, 3.99, 27.15], [7.95, 3.99, 1.12], [5.68, 2.72, 1.34], [5.68, 2.72, 26.92], [7.95, 3.99, 27.15], [7.95, 8.51, 1.12], [5.68, 7.23, 1.34], [5.68, 7.23, 26.92], [7.95, 8.51, 27.15], [12.49, 8.51, 1.12], [10.22, 7.23, 1.34], [10.22, 7.23, 26.92], [12.49, 8.51, 27.15], [3.41, 1.68, 2.2], [1.14, 2.81, 4.09], [3.41, 3.95, 6.09], [1.14, 0.57, 8.01], [3.41, 1.71, 10.01], [1.13, 2.83, 11.88], [3.43, 4.04, 14.13], [1.13, 2.83, 16.38], [3.41, 1.71, 18.25], [1.14, 0.57, 20.25], [3.41, 3.95, 22.17], [1.14, 2.81, 24.18], [3.41, 1.68, 26.06], [7.95, 1.68, 2.2], [5.68, 2.81, 4.09], [7.95, 3.95, 6.09], [5.68, 0.57, 8.0], [7.94, 1.71, 10.02], [5.68, 2.84, 11.9], [7.92, 4.04, 14.13], [5.68, 2.84, 16.36], [7.94, 1.71, 18.25], [5.68, 0.57, 20.26], [7.95, 3.95, 22.18], [5.68, 2.81, 24.18], [7.95, 1.68, 26.06], [7.95, 6.19, 2.21], [5.68, 7.32, 4.09], [7.95, 8.46, 6.09], [5.68, 5.09, 8.01], [7.96, 6.23, 10.01], [5.68, 7.36, 11.89], [7.95, 8.51, 14.13], [5.68, 7.36, 16.37], [7.96, 6.23, 18.25], [5.68, 5.09, 20.25], [7.95, 8.46, 22.18], [5.68, 7.32, 24.18], [7.95, 6.19, 26.06], [12.49, 6.19, 2.21], [10.22, 7.32, 4.08], [12.49, 8.46, 6.09], [10.22, 5.08, 8.0], [12.48, 6.23, 10.01], [10.22, 7.35, 11.82], [12.48, 8.51, 14.13], [10.22, 7.35, 16.44], [12.48, 6.23, 18.25], [10.22, 5.08, 20.26], [12.49, 8.46, 22.18], [10.22, 7.32, 24.18], [12.49, 6.19, 26.06], [1.14, 0.54, 2.75], [3.41, 3.94, 3.55], [3.41, 1.69, 4.74], [1.14, 0.55, 5.4], [1.14, 2.82, 6.69], [3.4, 1.69, 7.39], [3.4, 3.97, 8.68], [1.14, 2.83, 9.34], [1.13, 0.58, 10.56], [3.39, 1.8, 12.78], [1.14, 0.54, 13.02], [1.13, 0.54, 15.25], [3.39, 1.8, 15.48], [3.4, 3.97, 16.92], [1.14, 0.58, 17.7], [1.14, 2.83, 18.92], [3.4, 3.97, 19.58], [3.4, 1.69, 20.88], [1.14, 2.82, 21.57], [1.14, 0.55, 22.86], [3.41, 1.69, 23.52], [3.41, 3.94, 24.72], [1.14, 0.54, 25.51], [5.68, 0.54, 2.75], [7.95, 3.94, 3.55], [7.95, 1.69, 4.74], [5.68, 0.55, 5.4], [5.68, 2.83, 6.7], [7.95, 1.69, 7.39], [7.95, 3.97, 8.68], [5.68, 2.83, 9.35], [5.68, 0.58, 10.54], [7.95, 3.97, 11.34], [7.96, 1.8, 12.78], [5.67, 0.57, 13.0], [5.68, 0.57, 15.27], [7.96, 1.8, 15.48], [7.95, 3.97, 16.92], [5.68, 0.58, 17.73], [5.68, 2.83, 18.92], [7.95, 3.97, 19.58], [7.95, 1.69, 20.88], [5.68, 2.83, 21.57], [5.68, 0.55, 22.87], [7.95, 1.69, 23.52], [7.95, 3.94, 24.72], [5.68, 0.54, 25.52], [5.68, 5.05, 2.75], [7.95, 8.46, 3.55], [7.95, 6.2, 4.74], [5.68, 5.06, 5.4], [5.68, 7.34, 6.7], [7.94, 6.2, 7.38], [7.94, 8.49, 8.68], [5.68, 7.35, 9.34], [5.68, 5.09, 10.55], [7.93, 8.5, 11.33], [7.88, 6.28, 12.72], [5.68, 5.02, 13.01], [5.68, 5.02, 15.26], [7.88, 6.28, 15.55], [7.93, 8.5, 16.93], [5.68, 5.08, 17.71], [5.68, 7.35, 18.92], [7.94, 8.49, 19.58], [7.94, 6.2, 20.88], [5.68, 7.34, 21.57], [5.68, 5.06, 22.86], [7.95, 6.2, 23.52], [7.95, 8.46, 24.72], [5.68, 5.05, 25.51], [10.22, 5.05, 2.75], [12.49, 8.46, 3.55], [12.49, 6.2, 4.74], [10.22, 5.06, 5.4], [10.22, 7.34, 6.68], [12.49, 6.2, 7.38], [12.49, 8.49, 8.68], [10.22, 7.33, 9.26], [10.22, 5.08, 10.55], [12.5, 8.5, 11.33], [10.21, 7.23, 14.13], [10.22, 5.02, 13.01], [10.22, 5.02, 15.25], [12.56, 6.28, 15.55], [12.5, 8.5, 16.94], [10.22, 5.08, 17.72], [10.22, 7.33, 19.01], [12.5, 8.49, 19.58], [12.49, 6.2, 20.88], [10.22, 7.34, 21.59], [10.22, 5.06, 22.86], [12.49, 6.2, 23.52], [12.49, 8.46, 24.72], [10.22, 5.05, 25.52], [3.4, 3.97, 11.34], [3.48, 6.28, 12.72]], "top_of_the_easiest_route_A": [[1.14, 0.5, 0.0], [5.68, 0.5, 0.0], [5.68, 5.01, 0.0], [10.22, 5.01, 0.0], [3.41, 3.99, 1.12], [1.14, 2.72, 1.34], [1.14, 2.72, 26.92], [3.41, 3.99, 27.15], [7.95, 3.99, 1.12], [5.68, 2.72, 1.34], [5.68, 2.72, 26.92], [7.95, 3.99, 27.15], [7.95, 8.51, 1.12], [5.68, 7.23, 1.34], [5.68, 7.23, 26.92], [7.95, 8.51, 27.15], [12.49, 8.51, 1.12], [10.22, 7.23, 1.34], [10.22, 7.23, 26.92], [12.49, 8.51, 27.15], [3.41, 1.68, 2.2], [1.14, 2.81, 4.09], [3.42, 3.95, 6.09], [1.14, 0.57, 8.0], [3.42, 1.72, 10.0], [1.16, 2.77, 11.83], [3.61, 4.0, 14.1], [1.13, 2.85, 16.35], [3.39, 1.72, 18.24], [1.12, 0.57, 20.25], [3.4, 3.95, 22.17], [1.13, 2.81, 24.17], [3.4, 1.68, 26.06], [7.95, 1.68, 2.2], [5.68, 2.81, 4.09], [7.96, 3.95, 6.09], [5.69, 0.57, 8.01], [7.96, 1.71, 10.01], [5.69, 2.84, 11.89], [7.76, 4.02, 14.14], [5.66, 2.83, 16.36], [7.94, 1.71, 18.25], [5.67, 0.57, 20.24], [7.94, 3.95, 22.17], [5.67, 2.81, 24.17], [7.94, 1.68, 26.06], [7.95, 6.19, 2.21], [5.68, 7.32, 4.09], [7.96, 8.46, 6.09], [5.69, 5.09, 8.01], [7.97, 6.23, 10.03], [5.7, 7.35, 11.88], [7.93, 8.55, 14.11], [5.64, 7.38, 16.37], [7.94, 6.23, 18.25], [5.66, 5.09, 20.25], [7.94, 8.47, 22.17], [5.67, 7.32, 24.17], [7.94, 6.19, 26.06], [12.49, 6.19, 2.21], [10.22, 7.32, 4.09], [12.5, 8.46, 6.09], [10.23, 5.09, 8.02], [12.49, 6.23, 10.02], [10.24, 7.42, 11.88], [12.51, 8.54, 14.12], [10.18, 7.37, 16.36], [12.47, 6.24, 18.25], [10.21, 5.09, 20.26], [12.48, 8.47, 22.17], [10.21, 7.32, 24.18], [12.49, 6.19, 26.06], [1.14, 0.54, 2.75], [3.41, 3.94, 3.55], [3.41, 1.69, 4.74], [1.14, 0.55, 5.4], [1.14, 2.83, 6.69], [3.42, 1.69, 7.39], [3.41, 3.98, 8.69], [1.15, 2.84, 9.32], [1.15, 0.56, 10.54], [3.44, 1.79, 12.74], [1.15, 0.53, 12.98], [1.13, 0.55, 15.24], [3.4, 1.8, 15.46], [3.38, 3.98, 16.88], [1.12, 0.59, 17.7], [1.12, 2.82, 18.92], [3.4, 3.97, 19.58], [3.39, 1.69, 20.87], [1.13, 2.83, 21.57], [1.13, 0.55, 22.86], [3.4, 1.69, 23.52], [3.4, 3.94, 24.72], [1.13, 0.54, 25.51], [5.68, 0.54, 2.75], [7.95, 3.94, 3.55], [7.96, 1.69, 4.74], [5.68, 0.55, 5.4], [5.69, 2.83, 6.7], [7.96, 1.69, 7.39], [7.96, 3.98, 8.7], [5.69, 2.83, 9.34], [5.69, 0.59, 10.55], [7.98, 3.98, 11.36], [7.95, 1.79, 12.75], [5.69, 0.56, 13.0], [5.66, 0.55, 15.24], [7.92, 1.78, 15.47], [7.87, 3.92, 17.0], [5.66, 0.59, 17.7], [5.66, 2.83, 18.92], [7.94, 3.97, 19.6], [7.94, 1.69, 20.88], [5.67, 2.83, 21.57], [5.67, 0.55, 22.86], [7.94, 1.69, 23.52], [7.94, 3.94, 24.72], [5.67, 0.54, 25.51], [5.68, 5.05, 2.75], [7.95, 8.46, 3.55], [7.96, 6.2, 4.74], [5.68, 5.06, 5.4], [5.69, 7.34, 6.69], [7.96, 6.2, 7.39], [7.96, 8.49, 8.68], [5.69, 7.34, 9.34], [5.7, 5.08, 10.54], [7.96, 8.51, 11.33], [7.96, 6.28, 12.71], [5.7, 5.04, 12.98], [5.66, 5.02, 15.27], [7.7, 6.41, 15.4], [7.93, 8.51, 16.92], [5.65, 5.09, 17.72], [5.68, 7.35, 18.92], [7.93, 8.49, 19.57], [7.93, 6.21, 20.87], [5.67, 7.35, 21.57], [5.67, 5.06, 22.86], [7.94, 6.2, 23.52], [7.94, 8.46, 24.72], [5.67, 5.06, 25.51], [10.22, 5.06, 2.76], [12.5, 8.46, 3.55], [12.5, 6.2, 4.74], [10.23, 5.06, 5.42], [10.23, 7.34, 6.69], [12.5, 6.2, 7.38], [12.5, 8.49, 8.68], [10.23, 7.32, 9.31], [10.23, 5.09, 10.67], [12.51, 8.51, 11.33], [10.65, 6.62, 14.07], [10.28, 4.31, 13.62], [9.56, 5.08, 15.58], [12.59, 6.26, 15.6], [12.46, 8.51, 16.92], [10.28, 5.08, 17.78], [10.2, 7.34, 18.96], [12.48, 8.49, 19.58], [12.48, 6.2, 20.89], [10.21, 7.35, 21.58], [10.21, 5.06, 22.87], [12.48, 6.2, 23.52], [12.48, 8.46, 24.72], [10.22, 5.06, 25.52], [3.41, 3.97, 11.34], [3.52, 6.25, 12.62]]}, "run_times": ["search for forms and paths on the learned potential PET-MAD, 2 runs (169 atoms): 984 to 5,374 s each on 16 vCPUs (AMD EPYC).", "r²SCAN relaxations of forms, paths and saddles in the DFT code, 20 runs (82 to 169 atoms): 151 to 3,160 s each on 8 vCPUs (AMD EPYC, Intel Xeon).", "search for forms and paths on the learned potential PET-MAD, 10 runs (82 to 169 atoms): 3 to 1,624 s each on 8 vCPUs (AMD EPYC, Intel Xeon).", "r²SCAN single point, with a search for lower electronic states, in the DFT code, 8 runs (168 to 169 atoms): 31 to 41 s each on one H200.", "r²SCAN single point, with a search for lower electronic states, in the DFT code, 3 runs (169 to 433 atoms): 38 to 51 s each on one H100.", "PBEsol stresses of the perfect crystal, for its lattice, in the DFT code (3 atoms): 22 s on 16 vCPUs (AMD EPYC).", "PBEsol single point, with a search for lower electronic states, in the DFT code, 3 runs (168 to 169 atoms): 21 to 26 s each on one H200.", "PBEsol single point, with a search for lower electronic states, in the DFT code, 3 runs (169 to 433 atoms): 28 to 37 s each on one H100.", "RPBE stresses of the perfect crystal, for its lattice, in the DFT code (3 atoms): 25 s on 16 vCPUs (AMD EPYC).", "RPBE single point, with a search for lower electronic states, in the DFT code, 3 runs (168 to 169 atoms): 19 to 29 s each on one H200.", "RPBE single point, with a search for lower electronic states, in the DFT code, 3 runs (169 to 433 atoms): 20 to 31 s each on one H100.", "r²SCAN single point, with a search for lower electronic states, in the DFT code, 4 runs (81 to 82 atoms): 164 to 276 s each on 8 vCPUs (AMD EPYC).", "PBEsol single point, with a search for lower electronic states, in the DFT code, 4 runs (81 to 82 atoms): 87 to 134 s each on 8 vCPUs (AMD EPYC, Intel Xeon).", "RPBE single point, with a search for lower electronic states, in the DFT code, 4 runs (81 to 82 atoms): 87 to 156 s each on 8 vCPUs (AMD EPYC).", "r²SCAN relaxation (82 atoms): 42 s on 8 vCPUs (AMD EPYC).", "r²SCAN relaxation (433 atoms): 20 s on one H100."]}